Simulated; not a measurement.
{"reaction": "Nb((CH3)3CN)(N(CH3)2)3 + AlCl3 → Nb((CH3)3CN)(N(CH3)2)2Cl + Al(N(CH3)2)Cl2", "what": "Exchange of ligands in the gas: N(CH3)2 on Nb changes places with Cl on the Al of AlCl3.", "abbreviations": {"(CH3)3CN": "tert-butylimido, bound by N"}, "about": "One reaction of two uncharged molecules in the gas. The first is a precursor for atomic layer or chemical vapour deposition, a fragment of one or the product of its earlier exchanges, and the other a co-reactant, etchant, by-product or radical that it may meet. Such reactions run where doses overlap, and are only analogues of those on a surface. The reaction was listed by rule, so the same pair may react faster in another way, and its molecules may never have been made. Each is taken as a monomer, though some, such as BH3 and many of Al's, dimerise. Formulas show which atoms are joined, and no multiple bonds.", "method": {"program": "PySCF 2.15.1, in Gaussian basis sets with density fitting. Elements beyond Kr have scalar-relativistic core potentials, and lighter ones no relativity.", "search": "The learned potential OrbMol-v2 searched each molecule's shapes, conformers and spins. It sought the path from random guesses with the bonds half made, and by drawing the free molecules together, and followed each saddle down on both sides. Isomers of one complex are taken to interconvert freely.", "structures": "The lowest few forms of each molecule and the lowest path's saddles were relaxed in ωB97X-D3(BJ), in def2-TZVP with def2-SVP on C and H. So were that path's intermediates, and the reactants' complex and the deepest one where the potential binds them by over 34 kJ/mol, in one whole spin. That functional also gave the harmonic vibrations (by finite differences), the dipoles, the Mayer bond orders and the Hirshfeld charges, whose free atoms are spherical, spin-restricted Hartree–Fock ones.", "energies": "Single points on those structures in def2-TZVPD, with no counterpoise correction. ωB97M-V is the main method, and each molecule has the spin that is lowest in it. Open shells are unrestricted, and so is a singlet saddle, pair's complex or molecule with a partly filled d shell, where ωB97X-D3(BJ) finds that lower. Those states were tested for stability only in that functional, from which the others start. The d⁰ molecules of Cr, Ru and Os were tested too, unless a doubt says otherwise, but are taken as open shells only where all four functionals prefer that by 8 kJ/mol or more, since exact exchange favours it. Other singlet molecules are restricted and untested. r²SCAN has no exact exchange, and usually puts barriers too low. Spin–orbit coupling is left out, but for the levels of free O, OH and halogen atoms, which are from separate first-order PBE0 runs in our DFT code.", "thermal_terms": "Ideal gases at 1 bar, of rigid rotors with unscaled harmonic vibrations, each in one conformer. The entropy of modes under about 100 cm⁻¹ is damped by Grimme's formula. All the methods share these terms.", "rates": "Transition-state theory from the free reactants over each saddle, with Eckart's tunnelling. That is in series with their meeting, as hard spheres 5 Å across, and with the products' parting, by detailed balance with such a meeting (or for a single product, with its falling apart at kT/h). They're forward rates, in the limit of high pressure, with any complex in a steady state. An error of 10 kJ/mol changes one eightfold at 300 °C. The shared entropies' error can be tenfold too, and isn't in the spread."}, "known_errors": ["Against measurements on small molecules, ωB97M-V missed three of our five marks. Its reaction enthalpies are off by 7 kJ/mol on average (8%) in 27 cases with no transition metal, which passed, and by 20 (24%) in 14 with one, which missed. Its 16 rates of abstraction are off threefold on average, which passed. Its 12 other rates are off twentyfold, and their changes between like cases by 106%, which missed. The worst are its only two of transition metals: Ti(NMe2)4 with NH3 is ten million times too slow, for no known reason, and Fe(CO)4 with H2, which changes spin, 20,000 times too fast. Its 20 activation energies are off by 7 kJ/mol (42%), which missed. In that order CCSD(T), which lacks that Ti case, is off by 6%, 16%, elevenfold, eightfold and 21%. Four more cases have no calculated rate. Nearly all the rates are of silanes and germanes, and none is of Mo, W, Ru, Rh or Ir, nor of an exchange between centres, a silylation, an addition to an oxo or a transfer of O.", "In 47 random cases with a rate, most of them small, a separate search from other random starts gave one over ten times higher in 1 (2%), by 300,000 times, and over ten times lower in 2.", "DFT refines only the potential's lowest saddle for a stage, unless that fails. "], "molecules": {"Nb((CH3)3CN)(N(CH3)2)3": {"spin": "singlet", "reacting_bonds": ["Nb–N 2.00 Å, order 0.85"], "charges_e": ["Nb +0.78"], "dipole_D": 0.88, "symmetry_number": 3}, "AlCl3": {"spin": "singlet", "reacting_bonds": ["Al–Cl 2.07 Å, order 1.27"], "charges_e": ["Al +0.54"], "dipole_D": 0.0, "symmetry_number": 6}, "Nb((CH3)3CN)(N(CH3)2)2Cl": {"spin": "singlet", "reacting_bonds": ["Nb–Cl 2.36 Å, order 0.91"], "charges_e": ["Nb +0.74"], "dipole_D": 3.22, "symmetry_number": 1}, "Al(N(CH3)2)Cl2": {"spin": "singlet", "reacting_bonds": ["Al–N 1.75 Å, order 1.25"], "charges_e": ["Al +0.55"], "dipole_D": 2.37, "symmetry_number": 2}}, "reaction_enthalpy_at_298_K_kJ_mol": {"ωB97M-V": -47.9, "PW6B95-D3(BJ)": -49.1, "PBE0-D3(BJ)": -49.1, "r²SCAN-D4": -49.4, "range": "1.5 kJ/mol, 3% of their mean size", "signs": "agree"}, "of_which_zero_point_kJ_mol": 3.6, "reaction_entropy_at_298_K_J_mol_K": 14.4, "ωB97M-V_reaction_free_energy_at_1_bar_kJ_mol": {"100 °C": -53.2, "200 °C": -54.5, "300 °C": -55.8, "400 °C": -57.0}, "paths": [{"whole_spin": "singlet", "tries": 88, "path": "The lowest found. A lower one may exist.", "stages": [{"no_barrier": "On the potential the free products can fall together into the reactants' complex with no barrier. ωB97X-D3(BJ) single points at 26 places on that approach, from +5 to -186 kJ/mol over those molecules in their lowest spins, show none over 4 kJ/mol, though one between two of them wouldn't show, and that functional and basis tend to bind more than ωB97M-V does."}], "lowest_complexes_found": [{"what": "the products' complex", "enthalpy_over_the_free_reactants_at_298_K_kJ_mol": {"ωB97M-V": -263.2, "PW6B95-D3(BJ)": -261.2, "PBE0-D3(BJ)": -256.9, "r²SCAN-D4": -249.3, "range": "13.9 kJ/mol, 5% of their mean size", "signs": "agree"}, "entropy_at_298_K_J_mol_K": -218.3, "parting": ["Nb–N 2.30 Å, order 0.45", "Al–Cl 4.77 Å, order 0.00"], "forming": ["Nb–Cl 2.39 Å, order 0.96", "Al–N 1.89 Å, order 0.74"], "other_bonds_between_the_two": ["N–Al 1.89 Å, order 0.71"], "charge_on_the_first_reactants_atoms_e": 0.34}, {"what": "the reactants' complex", "enthalpy_over_the_free_reactants_at_298_K_kJ_mol": {"ωB97M-V": -202.9, "PW6B95-D3(BJ)": -205.8, "PBE0-D3(BJ)": -199.3, "r²SCAN-D4": -194.4, "range": "11.4 kJ/mol, 6% of their mean size", "signs": "agree"}, "entropy_at_298_K_J_mol_K": -199.2, "parting": ["Nb–N 2.21 Å, order 0.49", "Al–Cl 2.17 Å, order 0.88"], "forming": ["Nb–Cl 2.97 Å, order 0.34", "Al–N 1.90 Å, order 0.70"], "charge_on_the_first_reactants_atoms_e": 0.25}]}], "rates": {"no_saddle": "The methods enter only by the reaction's free energy, so their agreement says nothing of the rate's error.", "°C": [100, 200, 300, 400], "log10_rate_constant_cm3_per_molecule_and_s": {"hard spheres": [-9.6, -9.6, -9.5, -9.5]}, "ωB97M-V_log10_chance_per_collision": [0.0, 0.0, 0.0, 0.0], "ωB97M-V_limited_at_300_°C_by": "the reactants' meeting, so this is only a ceiling, and the need to line up can make the real rate far lower"}, "doubts": ["Some of these results are doubtful; see the notes after them."], "notes_on_the_results": {"doubts": ["At 100 °C and 1 bar a complex's free energy in ωB97M-V is 129 kJ/mol under both the free reactants' and the products'. So once collisions have cooled it the pair can be held there, and the products may come far more slowly than this rate, which counts only free reactants."]}, "run_times": ["search over shapes, conformers and spins, with the learned potential OrbMol-v2, 2 runs (34 to 42 atoms): 142 to 233 s each on 16 vCPUs (AMD EPYC).", "ωB97X-D3(BJ) relaxations and vibrations, and single points in four functionals, in PySCF (42 atoms): 8,097 s on 32 vCPUs (AMD EPYC).", "search over shapes, conformers and spins, with the learned potential OrbMol-v2, 2 runs (4 to 12 atoms): 13 to 36 s each on 4 vCPUs (AMD EPYC).", "ωB97X-D3(BJ) relaxations and vibrations, and single points in four functionals, in PySCF (4 atoms): 68 s on 4 vCPUs (AMD EPYC).", "ωB97X-D3(BJ) relaxations and vibrations, and single points in four functionals, in PySCF (34 atoms): 5,199 s on 16 vCPUs (AMD EPYC).", "ωB97X-D3(BJ) relaxations and vibrations, and single points in four functionals, in PySCF (12 atoms): 352 s on 8 vCPUs (AMD EPYC).", "search for a reaction's path, with the learned potential OrbMol-v2 (46 atoms): 2,233 s on 16 vCPUs (AMD EPYC).", "ωB97X-D3(BJ) single points along a path, in PySCF (46 atoms): 2,782 s on 32 vCPUs (AMD EPYC).", "ωB97X-D3(BJ) relaxation of a complex, its vibrations, and single points in four functionals, in PySCF, 2 runs (46 atoms): 14,750 to 15,458 s each on 32 vCPUs (AMD EPYC)."]}